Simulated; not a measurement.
{"title": "Diffusion of Au through NbB₂, as an interstitial", "series": ["Au in conducting borides, oxides and phosphides, between the sites", "Guests in NbB₂, between the sites"], "method": "Plane-wave PAW DFT in our DFT code, in a neutral periodic cell of the ideal crystal, of fixed size, at 0 K, with no zero-point energy or spin–orbit coupling. The learned potentials PET-MAD-S 1.6 and PET-OMat-S 1.0 proposed starting structures, and give none of the values. r²SCAN relaxed them with quicker settings: a 2×2×2 k-mesh, a smearing of 0.2 eV, coarser grids, larger cores for a host's late metals, and plane waves that fade out around 390 eV. r²SCAN's energies are single points at those structures, on a 6×6×5 mesh (interpolated from a coarser one) with that cutoff at 450 eV and a search for lower electronic and magnetic states, and are extrapolated from a smearing of 0.1 eV to none. PBEsol, RPBE and optB86b-vdW gave single points on the coarse mesh, with spin only where r²SCAN has moments and with those structures stretched to each one's own lattice, and take r²SCAN's correction for the mesh.", "search": "As the barrier was high, each potential led a search of its own. In the one that is kept, the potential found 25 forms and tried 205 paths between them. Over both, r²SCAN made 81 relaxations, screened the saddles that could matter by single points, and made 75 climbing-image elastic bands, from bent starts. No saddle's vibrations were calculated. The search lets the guest push out a host atom that stays near, but adds no other defect to the ideal crystal. This is diffusion through the perfect lattice, while in a real film grain boundaries are often much faster.", "definitions": "The migration barrier is the highest saddle of the lowest path found on which the guest can travel without end, over the defect's lowest form. The highest saddle over the guest's own element is the solution energy plus the barrier. The guest comes from face-centred cubic Au. A relaxation volume is by how much the defect would swell the crystal at a fixed shape (which the bulk modulus also assumes), and directions are on the conventional cell's three axes.", "known_errors": "Interstitials' barriers in compounds haven't been checked against measurements. In tests, a final mesh 1.6 times as dense moved 9 barriers by 0.01 eV on average (0.4% of their size, and 0.03 eV at most), and 21 vacancies' formation energies by 0.03 eV on average (1.4% of their size, and 0.13 eV at most). Cells of twice the size moved 14 barriers by 0.09 eV on average (3.0% of their size, and 0.39 eV at most), and 12 vacancies' formation energies by 0.07 eV on average (2.3% of their size, and 0.29 eV at most). VASP in our DFT code's place moved 7 barriers by 0.01 eV on average (0.3% of their size, and 0.02 eV at most), and 4 vacancies' formation energies by 0.01 eV on average (0.3% of their size, and 0.02 eV at most). The search can miss a lower path or form. Of 53 routes that a test searched again, twice as hard and with other potentials, 4 ended with a saddle or a resting form over 0.1 eV lower, and 2 with one that much higher, by up to 23% of the barrier. ", "host": {"name": "NbB₂", "structure": "AlB₂ type", "space_group": "P6/mmm (191)", "r²SCAN lattice constants, Å": [3.102, 3.102, 3.324], "r²SCAN bulk modulus, GPa": 297, "supercell": "192 sites, at least 12.41 Å from their images", "formation energy, eV per atom": {"r²SCAN": -0.75, "PBEsol": -0.79, "RPBE": -0.71, "optB86b-vdW": -0.74}, "r²SCAN mean Bader charges, e": {"Nb": 1.42, "B": -0.71}}, "values": {"migration barrier, eV": {"r²SCAN": 4.08, "PBEsol": 4.01, "RPBE": 3.8, "optB86b-vdW": 3.92}, "solution energy, eV": {"r²SCAN": 8.96, "PBEsol": 9.03, "RPBE": 8.77, "optB86b-vdW": 8.83}, "highest saddle over the guest's own element, eV": {"r²SCAN": 13.04, "PBEsol": 13.05, "RPBE": 12.57, "optB86b-vdW": 12.74}, "directions": "That barrier is for travel within the (0 0 1) plane or any equivalent.", "migration barrier in all three dimensions (an upper bound), eV": {"r²SCAN": 4.7, "PBEsol": 4.55, "RPBE": 4.49, "optB86b-vdW": 4.5}, "with the guest never resting on a host atom's site": {"lowest such form over the lowest of all, eV": {"r²SCAN": 4.6, "PBEsol": 4.52, "RPBE": 4.44, "optB86b-vdW": 4.42}, "migration barrier from that form, eV": {"r²SCAN": 0.11, "PBEsol": 0.08, "RPBE": 0.07, "optB86b-vdW": 0.08}}, "agreement": "r²SCAN, PBEsol, RPBE and optB86b-vdW put the migration barrier from 3.80 to 4.08 eV, a spread of 7% of r²SCAN's value."}, "rates": {"about": "Each is log₁₀ of a rate in s⁻¹, as ν exp(−E/kT) with that functional's energy. ν is 3 THz, the frequency in a sine-shaped well of the limiting hop's r²SCAN height, length and mass. That leaves out the entropy and the number of equivalent hops, which can add two or more decades, and an error of 0.1 eV is 0.75 decades at 400 °C.", "one interstitial's passages over the highest saddle": {"100 °C": {"r²SCAN": -42.6, "PBEsol": -41.7, "RPBE": -38.8, "optB86b-vdW": -40.4}, "400 °C": {"r²SCAN": -18.1, "PBEsol": -17.6, "RPBE": -16.0, "optB86b-vdW": -16.9}, "800 °C": {"r²SCAN": -6.7, "PBEsol": -6.4, "RPBE": -5.4, "optB86b-vdW": -5.9}}}, "the lowest form, in r²SCAN": {"form": "The guest is on a site of B, 0.09 Å from its centre. Empty or shared site: B (3.0 Å from the guest). An atom of B (3.2 Å from the guest) lies off the sites, 1.53 Å from an atom of B. An atom of B (3.2 Å from the guest) lies off the sites, 1.53 Å from an atom of B.", "guest's nearest atoms' distances, Å": {"B": [2.05, 2.07, 2.08], "Nb": [2.63, 2.63, 2.66, 2.66]}, "guest's moment, μB": 0.0, "relaxation volume, Å³": 27.5, "atoms around the guest (x y z from it, Å)": "B -1.73 1.10 0.00; B 1.76 1.09 0.00; B -0.11 -2.07 0.00; Nb 1.69 -0.86 1.82; Nb 1.69 -0.86 -1.82; Nb -1.62 -0.79 1.95; Nb -1.62 -0.79 -1.95; Nb 0.01 1.98 1.80; Nb 0.01 1.98 -1.81; B 1.52 -2.65 0.00; B -3.08 0.04 0.00; B -1.54 -2.64 0.77; B -1.54 -2.64 -0.77; B 3.16 0.08 0.00; B -1.55 2.80 0.00; B 1.59 2.80 0.00; B 0.03 0.10 3.36; B 0.03 0.10 -3.36; B -2.97 -1.77 0.00"}, "the highest saddle, in r²SCAN": {"on a hop in which": "the guest moves 1.43 Å", "guest's nearest atoms' distances, Å": {"B": [2.32, 2.32, 2.41, 2.41, 2.48, 2.48], "Nb": [2.54, 2.58, 2.63, 2.67]}, "guest's Bader charge, e": -0.66, "guest's Bader volume, Å³": 16.2, "guest's moment, μB": 0.0, "relaxation volume, Å³": 30.5, "atoms around the guest (x y z from it, Å)": "B -0.41 0.82 2.13; B -0.41 -0.82 2.13; B 1.62 -1.79 -0.04; B 1.62 1.79 -0.04; B -1.71 1.80 -0.11; B -1.71 -1.80 -0.11; Nb 1.71 0.00 -1.88; Nb -1.75 0.00 -1.89; Nb 1.71 0.00 2.00; Nb -2.22 -0.01 1.49; Nb -0.01 2.67 -1.69; Nb -0.01 -2.67 -1.69; B 3.10 -0.89 0.01; B 3.10 0.89 0.01; Nb 0.02 -2.83 1.60; Nb 0.02 2.84 1.61; B -3.24 0.93 -0.21; B -3.24 -0.93 -0.21; B -0.01 -0.89 -3.33; B -0.01 0.89 -3.33"}, "path": {"about": "Energies here are r²SCAN's with the quicker settings, over form A, which is the lowest with the final ones. These hops can be repeated without end, and each round advances the guest by 1.55 Å along [0 1 0] on average.", "forms": {"A": {"energy, eV": 0.0, "form": "The guest is on a site of B, 0.09 Å from its centre. Empty or shared site: B (3.0 Å from the guest). An atom of B (3.2 Å from the guest) lies off the sites, 1.53 Å from an atom of B. An atom of B (3.2 Å from the guest) lies off the sites, 1.53 Å from an atom of B."}, "B": {"energy, eV": -0.02, "form": "The guest is on a site of B, 0.01 Å from its centre. Empty or shared site: B (1.8 Å from the guest). An atom of B (2.1 Å from the guest) lies off the sites, 1.56 Å from an atom of B. An atom of B (2.1 Å from the guest) lies off the sites, 1.56 Å from an atom of B."}, "C": {"energy, eV": 0.27, "form": "The guest is on a site of B, 0.07 Å from its centre. An atom of B (2.2 Å from the guest) lies off the sites, 1.66 Å from an atom of B."}, "D": {"energy, eV": 0.39, "form": "The guest is on a site of B, 0.08 Å from its centre. An atom of B (2.2 Å from the guest) lies off the sites, 1.57 Å from an atom of B."}, "E": {"energy, eV": 3.34, "form": "The guest is on a site of B, 0.18 Å from its centre. Empty or shared site: B (1.6 Å from the guest). An atom of B (2.1 Å from the guest) lies off the sites, 1.63 Å from an atom of B. An atom of B (2.6 Å from the guest) lies off the sites, 1.64 Å from an atom of B."}}, "hops": [{"from": "B", "to": "C", "in which": "an atom of B moves 0.8 Å and an atom of B moves 0.71 Å", "top, eV": 0.55}, {"from": "C", "to": "D", "in which": "an atom of B moves 1.65 Å", "top, eV": 0.82}, {"from": "D", "to": "E", "in which": "an atom of B moves 2.23 Å", "top, eV": 3.44}, {"from": "E", "to": "E", "in which": "the guest moves 1.43 Å", "top, eV": 4.1}, {"from": "E", "to": "D", "in which": "an atom of B moves 2.23 Å", "top, eV": 3.44}, {"from": "D", "to": "C", "in which": "an atom of B moves 1.65 Å", "top, eV": 0.82}, {"from": "C", "to": "B", "in which": "an atom of B moves 0.8 Å and an atom of B moves 0.71 Å", "top, eV": 0.55}]}, "notes_on_the_results": {"doubts": ["In r²SCAN this ideal crystal would gain by forming vacancies at any chemical potentials, so a real one probably differs from it, and nothing is given for an equilibrium."]}, "run_times": ["r²SCAN relaxation of the perfect supercell, in our DFT code (192 atoms): 84 s on 16 vCPUs (AMD EPYC).", "r²SCAN single points at the full cutoff, on the fine mesh with a search for lower electronic states, and on the coarse mesh, in our DFT code (192 atoms): 915 s on 16 vCPUs (AMD EPYC).", "single points in PBEsol, RPBE, optB86b-vdW, in our DFT code (192 atoms): 191 s on 8 vCPUs (AMD EPYC).", "relaxations of a reference crystal or molecule in each functional, in our DFT code, 8 runs (1 to 36 atoms): 4 to 37 s each on 8 vCPUs (AMD EPYC, Intel Xeon).", "a search for forms and paths with the learned potential PET-OMat-S 1.0, which only proposes structures, 2 runs (193 atoms): 2,362 to 2,557 s each on 8 vCPUs (AMD EPYC, Intel Xeon).", "a stretch of the search for the lowest path, which is many r²SCAN relaxations and elastic bands, in our DFT code, 2 runs (193 atoms): 773 to 2,187 s each on one H100.", "a search for forms and paths with the learned potential PET-MAD-S 1.6, which only proposes structures (193 atoms): 12,570 s on 8 vCPUs (AMD EPYC).", "r²SCAN single points at the full cutoff, on the fine mesh with a search for lower electronic states, and on the coarse mesh, in our DFT code, 6 runs (193 atoms): 34 to 45 s each on one H100.", "single points in PBEsol, RPBE, optB86b-vdW, in our DFT code (193 atoms): 41 s on one H100."]}